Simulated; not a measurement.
{"formula": "Ga2O(PO4)", "space_group": "P-1", "property": "band gap", "method": {"name": "HSE06, without phonons or spin–orbit coupling, but for the values that name the coupling", "program": "dft", "known_error": "In our tests on crystals other than halides to which it gave 4 to 6 eV, HSE06 missed 14 measured band gaps by 0.4 eV on average, nearly always too narrow, and 28 edges of absorption by as much, either way."}, "notes": ["HSE06's band edges were sought on its k-mesh, at points where the ground state's bands lie at or near their edges, and where its own levels pointed to a narrower gap. So a place that symmetry doesn't fix is usually taken from those bands, and is only rough.", "Coordinates of k are in the reciprocal axes of the conventional cell."], "structure": {"cell": {"a": 4.699, "b": 6.376, "c": 6.627, "alpha": 110.16, "beta": 105.3, "gamma": 101.5}, "sites": [["Ga", "2i", 0.0584, 0.3175, 0.4823], ["Ga", "2i", 0.3523, 0.8696, 0.2526], ["P", "2i", 0.3384, 0.317, 0.1115], ["O", "2i", 0.0765, 0.3031, 0.9129], ["O", "2i", 0.217, 0.1749, 0.2402], ["O", "2i", 0.2519, 0.9234, 0.5308], ["O", "2i", 0.4173, 0.7772, 0.9646], ["O", "2i", 0.4968, 0.582, 0.2894]], "relaxed_in": "r²SCAN", "starting_structure": "a guess, made by putting other elements into another crystal's structure, and relaxing or resizing it with learned potentials"}, "values": {"band_gap_eV": 5.21, "gap_type": "indirect", "valence_top_at": "zone-boundary point k = (−0.5, 0.5, 0.5)", "conduction_bottom_at": "near k = (0.06, −0.44, 0.15)", "least_direct_gap_eV": 5.38, "least_direct_gap_at": "near k = (0.1, −0.42, 0.19)", "band_gap_with_spin_orbit_eV": 5.21}, "ground_state": {"method": "r²SCAN", "program": "dft", "energy_above_hull_meV_per_atom": 62, "band_gap_eV": 4.31, "magnetic_order": "none"}, "notes_on_the_results": {"notes": ["Spin–orbit coupling doesn't change the gap in r²SCAN on this structure, and so is taken not to change HSE06's."]}, "run_times": {"this_property": ["HSE06 single point with band energies (16 atoms, 36 k-points, bands at 9 k-points): 10 s on 16 vCPUs (AMD EPYC).", "r²SCAN+SOC single point with band energies (16 atoms, 60 k-points, with a search for the band edges over many further k-points): 18 s on 16 vCPUs (AMD EPYC).", "Together these used 7.5 vCPU-minutes.", "Of these, the runs added for a study of the band edges with spin–orbit coupling (methods run: r²SCAN+SOC) used 4.8 vCPU-minutes.", "A calculation may also rest on runs that weren't added for it."]}}